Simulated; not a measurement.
{"property": "nucleation of a metal on a surface: a small cluster, flat against heaped", "metal": "Re", "atoms": 6, "substrate": "graphene", "series": ["Re clusters on graphene, by the number of atoms", "Clusters of 6 atoms on graphene, by the metal", "Clusters of 6 Re atoms, by the substrate"], "slab": "It's one free-standing layer. Its cell has 50 atoms.", "method": "Plane-wave PAW DFT, with a dipole correction, a 4×4 k-mesh and 0.05 eV of Gaussian smearing, from which the energies are extrapolated to none. r²SCAN+rVV10 (cutoff 450 eV) chose the structures. PBEsol (420 eV) and rev-vdW-DF2 (420 eV) relaxed those again wherever they give a value, with no wider search. Each of these has its own lattice constant. In the DFT code each final energy had a search for lower electronic states with collinear spins, which doesn't try every magnetic order. There is no spin–orbit, zero-point or thermal term, and no vibrations were calculated. The free atom is in each method's lowest state, which needn't be the real atom's.", "search": "The learned potentials PET-MAD-S v1.6.0 and PET-OMat-S v1.0.0 (with D3) and a third one relaxed 490 random, grown and altered starts, and any that split or came within 4.3 Å of its periodic image was dropped. r²SCAN+rVV10 at 450 eV on a 2×2 k-mesh shifted off Γ began to relax 25 of their low structures, and went on with 7, of which 3 had the full settings. A potential also chose some of the relaxations' steps, but every structure here ends on DFT's own forces (at most 0.06 eV/Å, or 0.08 in the other relaxed methods). In PBEsol the lone adatom is a lower one, at another site or spin than the one that is printed, from a separate search for its diffusion in the same cell. The clusters had no such search, so that is left out of the agreement on the binding's sign.", "definitions": "A cluster is heaped if an atom sits on top of others, or stands over 1.2 Å above one and clearly further from the slab, so an upright one counts. Any other is called flat, and can be tilted, puckered or even three-dimensional. Either may be a saddle. One under which a bond of the slab has parted counts apart, as reacted. Reactions, alloying and defects weren't searched for. But for their difference, the energies are of the lower of flat and heaped, and a positive binding is a gain.", "known_errors": "This method missed our own marks against measurements. In r²SCAN+rVV10, dimers' binding on metals had a median error of 47% (0.09 eV; always guessing the measured median gives 34%), too strong in 6 of 14, with the right sign in 10 of 11 changes over 0.1 eV. Lone atoms' binding, nearly all on metals, had a median error of 26% (0.53 eV; always guessing the measured median gives 15%), too strong in 21 of 26, with the right sign in 48 of 62 changes over 0.1 eV. Whether the flat cluster of six is the lower gave the observed wetting in 50 of 59 pairs, and wrongly said 'wets' in 9 and 'does not wet' in 0, while guessing that metals alone are wetted gets 50. No nitride, silica or passivated face was among these. A search of twice the effort from another seed, on 25 random pairs of this sort, ended over 0.1 eV lower for 8 of 129 structures and as much higher for 1 (by at most 1.2 eV, or 11% of that one's binding against free atoms). It found 6 forms that the first hadn't, and missed 3. With a denser mesh (and a metal one layer thicker) or a wider sheet, the binding per atom of 12 clusters of four against free atoms moved by at most 0.09 eV (2%). Heaped less flat moved by at most 0.11 eV (10% of its mean size), but for one case whose new search missed the lowest heap, by 2.0 eV.", "energies_eV": {"heaped less flat, for the whole cluster (positive if flat is lower)": {"r²SCAN+rVV10": -3.97, "PBEsol": -3.92, "rev-vdW-DF2": -3.57}, "binding per atom, against lone adatoms": {"r²SCAN+rVV10": 4.17, "PBEsol": 4.56, "rev-vdW-DF2": 4.54}, "binding of the last atom, against a lone adatom": {"r²SCAN+rVV10": 6.26, "PBEsol": 6.56, "rev-vdW-DF2": 6.39}, "energy per atom over the bulk metal": {"r²SCAN+rVV10": 3.58, "PBEsol": 3.47, "rev-vdW-DF2": 3.35}, "binding per atom, against free atoms": {"r²SCAN+rVV10": 4.38, "PBEsol": 5.32, "rev-vdW-DF2": 4.73}, "binding against two clusters, of 4 and 2 atoms": {"r²SCAN+rVV10": 6.97, "PBEsol": 6.97, "rev-vdW-DF2": 6.84}, "binding against two clusters, of 3 and 3 atoms": {"r²SCAN+rVV10": 7.85, "PBEsol": 7.78, "rev-vdW-DF2": 7.77}}, "agreement_on_the_sign": {"heaped less flat, for the whole cluster (positive if flat is lower)": "all 3 methods agree", "binding per atom, against lone adatoms": "all 2 methods agree"}, "structures_in_r²SCAN+rVV10": {"surface_cell_ang": [[12.27, 0.0], [6.14, 10.63]], "flat": {"shape": "planar", "raised_atoms": 0, "distances_between_neighbours_ang": [2.23, 2.27, 2.33, 2.34, 2.37, 2.41, 2.57, 2.84, 3.05], "each_atom's_nearest_in_the_slab_ang": ["C 2.10, C 2.33", "C 2.17", "C 2.28", "C 2.17", "C 2.17", "C 2.28"], "heights_over_the_clean_slab's_highest_atom_but_H_ang": [2.09, 2.02, 2.02, 2.12, 2.19, 2.32], "largest_move_of_a_slab_atom_but_H_ang": 0.48, "bader_charge_e": 1.66, "atoms'_Hirshfeld_moments_muB": [-0.2, 0.3, 0.0, -0.1, 0.5, 1.1], "moment_of_the_cell_muB": 2.0, "work_function_eV": 4.41, "binding_within_the_cluster_lifted_off_and_frozen_eV": 19.89, "binding_of_that_frozen_cluster_to_the_slab_eV": 2.44, "distance_to_its_periodic_image_ang": 7.0, "atoms_from_its_middle_ang": ["Re 1.90 1.64 -0.04", "Re -0.65 1.39 -0.11", "Re 0.32 -0.72 -0.10", "Re -1.65 -1.97 -0.01", "Re -2.62 0.08 0.06", "Re 2.70 -0.43 0.20"], "nearest_slab_atoms_ang": ["C 1.87 1.51 -2.14", "C -0.59 1.50 -2.27", "C -1.77 -2.01 -2.18", "C -2.99 0.11 -2.08", "C 0.63 -0.63 -2.36", "C 3.09 -0.62 -2.04", "C 3.11 2.24 -1.93", "C -1.82 2.25 -2.20", "C -3.03 -2.74 -2.03", "C 0.64 2.25 -2.21", "C 0.66 -2.08 -2.37", "C -4.25 -0.60 -1.93", "C -3.04 1.55 -2.14", "C 1.88 0.08 -2.32", "C -0.55 -2.77 -2.33", "C 4.35 0.11 -1.93", "C -0.61 0.08 -2.60", "C -1.80 -0.60 -2.52", "C 3.11 -2.06 -2.14", "C 3.11 3.66 -2.00", "C 4.35 1.52 -1.92", "C 0.65 3.67 -2.19", "C -4.25 -2.02 -1.96", "C -1.80 3.66 -2.19", "C -3.03 -4.15 -2.06", "C -0.57 -4.18 -2.23", "C 1.90 -2.76 -2.27"]}, "heaped": {"shape": "three-dimensional", "raised_atoms": 3, "distances_between_neighbours_ang": [2.38, 2.41, 2.44, 2.44, 2.44, 2.45, 2.45, 2.45, 2.47, 2.49, 2.51, 2.51], "each_atom's_nearest_in_the_slab_ang": ["C 4.27", "C 2.30, C 2.32, C 2.53, C 2.58", "C 2.32, C 2.36, C 2.60", "C 4.29", "C 2.34, C 2.37, C 2.67", "C 4.21"], "heights_over_the_clean_slab's_highest_atom_but_H_ang": [3.9, 1.83, 1.93, 3.97, 1.97, 3.83], "largest_move_of_a_slab_atom_but_H_ang": 0.34, "bader_charge_e": 1.08, "atoms'_Hirshfeld_moments_muB": [0.4, 0.1, -0.1, -0.8, 0.2, -0.8], "moment_of_the_cell_muB": -1.0, "work_function_eV": 3.97, "binding_within_the_cluster_lifted_off_and_frozen_eV": 23.57, "binding_of_that_frozen_cluster_to_the_slab_eV": 2.73, "distance_to_its_periodic_image_ang": 9.5, "atoms_from_its_middle_ang": ["Re -1.38 -0.04 1.00", "Re -0.71 -1.21 -1.07", "Re 1.45 0.06 -0.97", "Re 0.67 1.18 1.06", "Re -0.71 1.30 -0.94", "Re 0.69 -1.27 0.92"], "nearest_slab_atoms_ang": ["C 0.03 -1.25 -3.25", "C -1.20 -0.53 -3.24", "C 1.28 -0.52 -3.22", "C -1.20 0.91 -3.19", "C 1.28 0.90 -3.17", "C 0.03 1.62 -3.16", "C 0.04 -2.66 -3.00", "C -2.43 -1.23 -3.00", "C 2.50 -1.23 -2.97", "C -2.42 1.61 -2.96", "C 2.50 1.61 -2.94", "C 0.04 3.03 -2.94", "C -1.19 -3.37 -2.90", "C -2.42 -2.65 -2.89", "C 3.73 -0.52 -2.89", "C 3.73 0.90 -2.88", "C -2.42 3.03 -2.89", "C -1.20 3.74 -2.89"]}}, "lone_adatom": {"binding_against_the_free_atom_eV": {"r²SCAN+rVV10": 0.22, "PBEsol": 0.76, "rev-vdW-DF2": 0.2}, "in_r²SCAN+rVV10": {"each_atom's_nearest_in_the_slab_ang": ["C 3.59"], "heights_over_the_clean_slab's_highest_atom_but_H_ang": [3.29], "largest_move_of_a_slab_atom_but_H_ang": 0.02, "bader_charge_e": 0.03, "atoms'_Hirshfeld_moments_muB": [4.9], "moment_of_the_cell_muB": 5.0, "work_function_eV": 4.39}}, "free_atom's_unpaired_electrons": {"r²SCAN+rVV10": 5.0, "PBEsol": 5.0, "rev-vdW-DF2": 5.0}, "bulk_metal_cohesive_energy_eV": {"r²SCAN+rVV10": 7.96, "PBEsol": 8.79, "rev-vdW-DF2": 8.08}, "clean_slab_in_r²SCAN+rVV10": {"work_function_eV": 4.27}, "other_runs": "Those of the lone adatom, the clean slab and the other references are in this pair's record of two atoms, and each smaller cluster's in its own.", "run_times": ["relaxations with a learned potential, and not DFT, 5 runs (56 atoms): 1 to 17 s each on one shared H100.", "search for a cluster's structures on the learned potential PET-MAD-S v1.6.0 (56 atoms): 410 s on 8 vCPUs (AMD EPYC).", "search for a cluster's structures on the learned potential PET-OMat-S v1.0.0 (56 atoms): 246 s on 8 vCPUs (Intel Xeon).", "r²SCAN+rVV10 points of a first look at a cluster, in the DFT code, 14 runs (56 atoms): 111 to 290 s each on 8 vCPUs (AMD EPYC).", "r²SCAN+rVV10 points of a first look at a cluster (first steps chosen on PET-MAD-S v1.6.0, corrected to them), in the DFT code, 8 runs (56 atoms): 134 to 439 s each on 8 vCPUs (AMD EPYC, AMD EPYC 9755).", "r²SCAN+rVV10 points of a first look at a cluster (first steps chosen on PET-OMat-S v1.0.0, corrected to them), in the DFT code, 3 runs (56 atoms): 156 to 263 s each on 8 vCPUs (AMD EPYC).", "r²SCAN+rVV10 points that relax a cluster, in the DFT code, 3 runs (56 atoms): 102 to 237 s each on 8 vCPUs (AMD EPYC).", "r²SCAN+rVV10 points that relax a cluster (first steps chosen on PET-MAD-S v1.6.0, corrected to them), in the DFT code, 4 runs (56 atoms): 123 to 305 s each on 8 vCPUs (AMD EPYC).", "r²SCAN+rVV10 points that relax a cluster, with the search for lower states, in the DFT code, 2 runs (56 atoms): 333 to 359 s each on 16 vCPUs (AMD EPYC).", "r²SCAN+rVV10 points that relax a cluster, with the search for lower states (first steps chosen on PET-MAD-S v1.6.0, corrected to them), in the DFT code (56 atoms): 361 s on 16 vCPUs (AMD EPYC).", "PBEsol points that relax a cluster, with the search for lower states, in the DFT code (56 atoms): 146 s on 16 vCPUs (AMD EPYC).", "rev-vdW-DF2 points that relax a cluster, with the search for lower states, in the DFT code (56 atoms): 355 s on 16 vCPUs (AMD EPYC).", "r²SCAN+rVV10 single points of a cluster lifted off its slab, with the search for lower states, in the DFT code, 2 runs (6 atoms): 74 to 419 s each on 8 vCPUs (AMD EPYC).", "PBEsol points that relax a cluster, with the search for lower states (first steps chosen on PET-MAD-S v1.6.0, corrected to them), in the DFT code (56 atoms): 349 s on 16 vCPUs (AMD EPYC).", "rev-vdW-DF2 points that relax a cluster, with the search for lower states (first steps chosen on PET-MAD-S v1.6.0, corrected to them), in the DFT code (56 atoms): 314 s on 16 vCPUs (AMD EPYC)."]}